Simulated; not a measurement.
{"formula": "Rb2Pb2Ti2O7", "space_group": "P-3m1", "property": "orbital make-up of the electronic states", "method": {"name": "r²SCAN, with Löwdin's projections of the states", "program": "our DFT code", "known_error": "In our tests on 61 crystals, our DFT code and VASP agreed within 0.05 eV on a centre and 1 point on a share nine times in ten, but another choice of orbitals often changes a share by 10 to 60% of itself, and typically moves a centre by 0.1 eV, or by 0.3 for an early metal's d and 0.7 for a metal's p."}, "notes": ["Our DFT code projects the states on free atoms' orbitals, made orthogonal by Löwdin's method, and our own script averages over energy, so counts and shares are approximate.", "A shell's centre is the mean energy of the middle 80% of its filled states, over all its element's atoms, and its marks are the means around their 10% and 90% points. Its count includes its share of the bonds, so a formally empty shell has one too.", "What a shell has below the lowest energy that is counted, as in the 2s bands of N, O and F, is left out, so its count can be short.", "Energies are from the valence-band top, and states are counted down to −12 eV, or −17 for Rb 4p and Pb 6s. A shell may have gaps between its marks, so its centre is a mean and needn't be a level. Weight in a distant band can pull a mark far out, and the centre too.", "The shares of the highest filled and the lowest empty state are means over any states that are degenerate with them. Those within 0.3 eV can differ, since a flatter band nearby can outweigh that state.", "The rest of the states lies in shells that aren't named, such as most elements' outer s, or in no orbital, as between the atoms. Most metals' empty p shells aren't projected on, so their neighbours' counts and shares take in part of that weight.", "These states are calculated without spin–orbit coupling, which would split Pb 6p and Rb 4p.", "The remaining notes are on the crystal's structure and ground state.", "In a wide-gap oxide of Ti, V, Nb, Ta, Mo or W, the gap in r²SCAN is typically 0 to 15% below the measured edge of absorption, by our tests.", "With spin–orbit coupling a gap in r²SCAN is usually too narrow, so it needn't be nearer the real one than the gap without."], "values": {"filled_shells": {"Rb 4p": {"electrons_per_atom": 6.0, "centre_eV": -8.91, "lower_mark_eV": -9.1, "upper_mark_eV": -8.7}, "Pb 6s": {"electrons_per_atom": 1.6, "centre_eV": -5.3, "lower_mark_eV": -6.7, "upper_mark_eV": -0.4}, "Pb 6p": {"electrons_per_atom": 1.2, "centre_eV": -2.08, "lower_mark_eV": -3.3, "upper_mark_eV": -0.4}, "Ti 3d": {"electrons_per_atom": 2.1, "centre_eV": -2.4, "lower_mark_eV": -3.6, "upper_mark_eV": -1.4}, "O 2p": {"electrons_per_atom": 4.9, "centre_eV": -1.73, "lower_mark_eV": -3.4, "upper_mark_eV": -0.5}}, "shares_within_0.3_eV_of_the_valence_band_top_percent": {"O 2p": 66, "Pb 6s": 16, "Pb 6p": 11, "Ti 3d": 3, "the rest": 3}, "shares_within_0.3_eV_of_the_conduction_band_bottom_percent": {"Pb 6p": 55, "Ti 3d": 24, "O 2p": 6, "the rest": 15}, "shares_of_the_highest_filled_state_percent": {"O 2p": 53, "Pb 6s": 28, "Pb 6p": 15, "Ti 3d": 1, "the rest": 3}, "shares_of_the_lowest_empty_state_percent": {"Pb 6p": 61, "O 2p": 8, "Ti 3d": 8, "the rest": 23}}, "structure": {"cell": {"a": 6.017, "c": 8.226}, "sites": [["Rb", "2d", "1/3", "2/3", 0.413], ["Pb", "2d", "1/3", "2/3", 0.8672], ["Ti", "2c", 0, 0, 0.2243], ["O", "1a", 0, 0, 0], ["O", "6i", 0.1648, 0.8352, 0.7072]], "relaxed_in": "r²SCAN", "starting_structure": "a guess, made by putting other elements into another crystal's structure, and relaxing or resizing it with learned potentials"}, "ground_state": {"method": "r²SCAN", "program": "our DFT code", "energy_above_hull_meV_per_atom": 0, "magnetic_order": "none"}, "notes_on_the_results": {"notes": ["The highest energy at which Rb 4p holds most of the states is −8.62 eV, and the next band begins 1.85 eV above that."]}, "run_times": {"this_property": ["Our DFT code, r²SCAN single point with density of states (13 atoms, 75 k-points, 847-point k-mesh for the density of states): 10 s on 16 vCPUs (AMD EPYC)."]}}